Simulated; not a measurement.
{"series": "Wet etching by HF₂⁻, with 3 further water molecules: SiF₃ bound to N", "what_changes": "the group that leaves", "about": "These values are gathered from the members' own records, and the series may have further members that aren't given here. A pair of members is compared in the methods that have both. The methods disagree on it if two put it in opposite orders, each by more than any stated margin, and it's otherwise too close to tell if one is within that margin. Signs are counted likewise. A percentage is null where the mean size is within the margin. Agreement between methods doesn't show that they're right.", "quantities": [{"quantity": "the free-energy barrier at 25 °C, in kJ/mol, as the largest rise from the separate reactants, their complex or an intermediate", "methods_and_checks": ["Each cluster is a free molecule, whose name gives the bond that breaks after a dash, or as atoms 1 and 2 of its SMILES, and one step's rate isn't a film's etch rate. The functionals' values are def2-TZVPD single points by PySCF 2.15.1, in SMD water unless another continuum is named, on B3LYP-D4's structures, which a learned potential proposed, and with B3LYP-D4's vibrations. Any CCSD(T) is Psi4 1.11's DLPNO, with MP2's correction to the basis limit and ωB97M-V's solvation. The separate reactants are the cluster alone, and the etchant with its waters, each at 1 mol/L but for water, which is pure. Every method's barrier is along the path whose top is the lowest found by ωB97M-V, though it may start from a minimum beside that path, and every method's highest free energy is on that same path, which needn't be the lowest by the other methods. These calculations missed their check against measurements. ωB97M-V's barriers are 13 kJ/mol (17%) off on average for molecules in water, and order 49 of 53 clearly different pairs rightly, but its differences are about as far off as the measured ones are large. Against films' etch rates it's 27 kJ/mol (30%) off for Si, Ge and their compounds, and 44 (54%) too low for metals' oxides. It orders only 24 of 35 clear pairs of films rightly, and wrongly makes nitride faster than silica in dilute HF, and Ge slower than Si in H₂O₂."], "members": [{"member": "SiF₃–NH₂", "note": "Associative. Its record lists a doubt.", "ωB97M-V": 47.3, "PBE0-D3(BJ)": 47.8, "r²SCAN-D4": 49.5, "LC-ωPBE-D3(BJ)": 54.0, "CCSD(T)": 45.9, "ωB97M-V in C-PCM": 39.8}, {"member": "SiF₃–NHSiH₃", "note": "Associative. Its record lists a doubt.", "ωB97M-V": 33.2, "PBE0-D3(BJ)": 33.0, "r²SCAN-D4": 28.5, "LC-ωPBE-D3(BJ)": 37.3, "CCSD(T)": 39.1, "ωB97M-V in C-PCM": 34.3}, {"member": "SiF₃–N(SiH₃)₂", "note": "Associative. Its record lists a doubt.", "ωB97M-V": 35.3, "PBE0-D3(BJ)": 42.1, "r²SCAN-D4": 31.7, "LC-ωPBE-D3(BJ)": 43.2, "CCSD(T)": 43.5, "ωB97M-V in C-PCM": 36.7}, {"member": "SiF₃–NHSi(NH₂)₃", "note": "Associative. Its record lists a doubt.", "ωB97M-V": 46.2, "PBE0-D3(BJ)": 42.6, "r²SCAN-D4": 38.2, "LC-ωPBE-D3(BJ)": 46.8, "ωB97M-V in C-PCM": 52.8}, {"member": "SiF₃–NHSi(OH)₃", "note": "Associative. Its record lists a doubt.", "ωB97M-V": 29.0, "PBE0-D3(BJ)": 22.4, "r²SCAN-D4": 24.2, "LC-ωPBE-D3(BJ)": 31.0, "ωB97M-V in C-PCM": 29.7}, {"member": "SiF₃–NHSiF₃", "note": "Associative. Its record lists a doubt.", "ωB97M-V": 35.6, "PBE0-D3(BJ)": 42.9, "r²SCAN-D4": 36.0, "LC-ωPBE-D3(BJ)": 38.6, "ωB97M-V in C-PCM": 38.2}, {"member": "SiF₃–NHSi(CH₃)₃", "note": "Associative. Its record lists a doubt.", "ωB97M-V": 41.4, "PBE0-D3(BJ)": 41.2, "r²SCAN-D4": 33.1, "LC-ωPBE-D3(BJ)": 45.7, "ωB97M-V in C-PCM": 39.6}, {"member": "SiF₃–NHCH₃", "note": "Associative.", "ωB97M-V": 59.8, "PBE0-D3(BJ)": 59.7, "r²SCAN-D4": 57.2, "LC-ωPBE-D3(BJ)": 65.8, "CCSD(T)": 59.9, "ωB97M-V in C-PCM": 52.5}, {"member": "SiF₃–N(CH₃)₂", "note": "Associative.", "ωB97M-V": 58.3, "PBE0-D3(BJ)": 56.1, "r²SCAN-D4": 55.8, "LC-ωPBE-D3(BJ)": 63.5, "ωB97M-V in C-PCM": 50.8}, {"member": "SiF₃–N(CH₃)SiH₃", "note": "Associative.", "ωB97M-V": 37.9, "PBE0-D3(BJ)": 45.1, "r²SCAN-D4": 34.2, "LC-ωPBE-D3(BJ)": 47.6, "ωB97M-V in C-PCM": 37.8}, {"member": "SiF₃–NHBH₂", "note": "Associative.", "ωB97M-V": 49.6, "PBE0-D3(BJ)": 50.9, "r²SCAN-D4": 48.5, "LC-ωPBE-D3(BJ)": 46.6, "CCSD(T)": 47.9, "ωB97M-V in C-PCM": 54.4}], "agreement": {"margin": 4.0, "all methods": {"on_each_member's_sign": {"agree": 11, "disagree": 0}, "on_each_pair's_order": {"agree": 27, "disagree": 3, "too_close_to_tell": 25}}, "PBE0-D3(BJ) against ωB97M-V": {"on_each_member's_sign": {"agree": 11, "disagree": 0}, "on_each_pair's_order": {"agree": 38, "disagree": 0, "too_close_to_tell": 17}, "mean_difference": 0.927, "mean_absolute_difference_as_percent_of_the_mean_size": 7.6, "mean_absolute_difference_in_changes_between_members_as_percent_of_their_mean_size": 43.6}, "r²SCAN-D4 against ωB97M-V": {"on_each_member's_sign": {"agree": 11, "disagree": 0}, "on_each_pair's_order": {"agree": 41, "disagree": 0, "too_close_to_tell": 14}, "mean_difference": -3.34, "mean_absolute_difference_as_percent_of_the_mean_size": 8.8, "mean_absolute_difference_in_changes_between_members_as_percent_of_their_mean_size": 31.2}, "LC-ωPBE-D3(BJ) against ωB97M-V": {"on_each_member's_sign": {"agree": 11, "disagree": 0}, "on_each_pair's_order": {"agree": 38, "disagree": 0, "too_close_to_tell": 17}, "mean_difference": 4.23, "mean_absolute_difference_as_percent_of_the_mean_size": 11.1, "mean_absolute_difference_in_changes_between_members_as_percent_of_their_mean_size": 34.6}, "ωB97M-V in C-PCM against ωB97M-V": {"on_each_member's_sign": {"agree": 11, "disagree": 0}, "on_each_pair's_order": {"agree": 34, "disagree": 0, "too_close_to_tell": 21}, "mean_difference": -0.636, "mean_absolute_difference_as_percent_of_the_mean_size": 8.7, "mean_absolute_difference_in_changes_between_members_as_percent_of_their_mean_size": 47.7}, "CCSD(T) against ωB97M-V": {"on_each_member's_sign": {"agree": 5, "disagree": 0}, "on_each_pair's_order": {"agree": 7, "disagree": 0, "too_close_to_tell": 3}, "mean_difference": 2.22, "mean_absolute_difference_as_percent_of_the_mean_size": 7.7, "mean_absolute_difference_in_changes_between_members_as_percent_of_their_mean_size": 40.1}}}, {"quantity": "the path's highest free energy above the separate reactants at 25 °C, in kJ/mol", "methods_and_checks": ["Each cluster is a free molecule, whose name gives the bond that breaks after a dash, or as atoms 1 and 2 of its SMILES, and one step's rate isn't a film's etch rate. The functionals' values are def2-TZVPD single points by PySCF 2.15.1, in SMD water unless another continuum is named, on B3LYP-D4's structures, which a learned potential proposed, and with B3LYP-D4's vibrations. Any CCSD(T) is Psi4 1.11's DLPNO, with MP2's correction to the basis limit and ωB97M-V's solvation. The separate reactants are the cluster alone, and the etchant with its waters, each at 1 mol/L but for water, which is pure. Every method's barrier is along the path whose top is the lowest found by ωB97M-V, though it may start from a minimum beside that path, and every method's highest free energy is on that same path, which needn't be the lowest by the other methods. These calculations missed their check against measurements. ωB97M-V's barriers are 13 kJ/mol (17%) off on average for molecules in water, and order 49 of 53 clearly different pairs rightly, but its differences are about as far off as the measured ones are large. Against films' etch rates it's 27 kJ/mol (30%) off for Si, Ge and their compounds, and 44 (54%) too low for metals' oxides. It orders only 24 of 35 clear pairs of films rightly, and wrongly makes nitride faster than silica in dilute HF, and Ge slower than Si in H₂O₂."], "members": [{"member": "SiF₃–NH₂", "ωB97M-V": 40.4, "PBE0-D3(BJ)": 38.2, "r²SCAN-D4": 32.5, "LC-ωPBE-D3(BJ)": 44.9, "CCSD(T)": 45.9, "ωB97M-V in C-PCM": 39.8}, {"member": "SiF₃–NHSiH₃", "ωB97M-V": 33.2, "PBE0-D3(BJ)": 33.0, "r²SCAN-D4": 27.9, "LC-ωPBE-D3(BJ)": 37.3, "CCSD(T)": 39.1, "ωB97M-V in C-PCM": 34.3}, {"member": "SiF₃–N(SiH₃)₂", "ωB97M-V": 35.3, "PBE0-D3(BJ)": 42.1, "r²SCAN-D4": 31.7, "LC-ωPBE-D3(BJ)": 43.2, "CCSD(T)": 43.5, "ωB97M-V in C-PCM": 36.7}, {"member": "SiF₃–NHSi(NH₂)₃", "ωB97M-V": 46.2, "PBE0-D3(BJ)": 42.6, "r²SCAN-D4": 31.6, "LC-ωPBE-D3(BJ)": 46.8, "ωB97M-V in C-PCM": 52.8}, {"member": "SiF₃–NHSi(OH)₃", "ωB97M-V": 29.0, "PBE0-D3(BJ)": 21.6, "r²SCAN-D4": 17.8, "LC-ωPBE-D3(BJ)": 31.0, "ωB97M-V in C-PCM": 22.4}, {"member": "SiF₃–NHSiF₃", "ωB97M-V": 31.7, "PBE0-D3(BJ)": 32.7, "r²SCAN-D4": 24.5, "LC-ωPBE-D3(BJ)": 38.6, "ωB97M-V in C-PCM": 27.0}, {"member": "SiF₃–NHSi(CH₃)₃", "ωB97M-V": 41.4, "PBE0-D3(BJ)": 41.2, "r²SCAN-D4": 32.1, "LC-ωPBE-D3(BJ)": 45.7, "ωB97M-V in C-PCM": 39.6}, {"member": "SiF₃–NHCH₃", "ωB97M-V": 36.7, "PBE0-D3(BJ)": 33.9, "r²SCAN-D4": 29.9, "LC-ωPBE-D3(BJ)": 40.7, "CCSD(T)": 42.1, "ωB97M-V in C-PCM": 39.0}, {"member": "SiF₃–N(CH₃)₂", "ωB97M-V": 43.2, "PBE0-D3(BJ)": 49.5, "r²SCAN-D4": 39.9, "LC-ωPBE-D3(BJ)": 52.7, "ωB97M-V in C-PCM": 42.7}, {"member": "SiF₃–N(CH₃)SiH₃", "ωB97M-V": 37.9, "PBE0-D3(BJ)": 45.1, "r²SCAN-D4": 34.2, "LC-ωPBE-D3(BJ)": 47.6, "ωB97M-V in C-PCM": 37.8}, {"member": "SiF₃–NHBH₂", "ωB97M-V": 38.4, "PBE0-D3(BJ)": 41.5, "r²SCAN-D4": 30.1, "LC-ωPBE-D3(BJ)": 42.0, "CCSD(T)": 44.3, "ωB97M-V in C-PCM": 44.2}], "agreement": {"margin": 4.0, "all methods": {"on_each_member's_sign": {"agree": 11, "disagree": 0}, "on_each_pair's_order": {"agree": 19, "disagree": 2, "too_close_to_tell": 34}}, "PBE0-D3(BJ) against ωB97M-V": {"on_each_member's_sign": {"agree": 11, "disagree": 0}, "on_each_pair's_order": {"agree": 28, "disagree": 0, "too_close_to_tell": 27}, "mean_difference": 0.727, "mean_absolute_difference_as_percent_of_the_mean_size": 9.9, "mean_absolute_difference_in_changes_between_members_as_percent_of_their_mean_size": 91.2}, "r²SCAN-D4 against ωB97M-V": {"on_each_member's_sign": {"agree": 11, "disagree": 0}, "on_each_pair's_order": {"agree": 24, "disagree": 0, "too_close_to_tell": 31}, "mean_difference": -7.38, "mean_absolute_difference_as_percent_of_the_mean_size": 19.6, "mean_absolute_difference_in_changes_between_members_as_percent_of_their_mean_size": 65.8}, "LC-ωPBE-D3(BJ) against ωB97M-V": {"on_each_member's_sign": {"agree": 11, "disagree": 0}, "on_each_pair's_order": {"agree": 27, "disagree": 0, "too_close_to_tell": 28}, "mean_difference": 5.19, "mean_absolute_difference_as_percent_of_the_mean_size": 13.8, "mean_absolute_difference_in_changes_between_members_as_percent_of_their_mean_size": 56.1}, "ωB97M-V in C-PCM against ωB97M-V": {"on_each_member's_sign": {"agree": 11, "disagree": 0}, "on_each_pair's_order": {"agree": 29, "disagree": 0, "too_close_to_tell": 26}, "mean_difference": 0.264, "mean_absolute_difference_as_percent_of_the_mean_size": 7.6, "mean_absolute_difference_in_changes_between_members_as_percent_of_their_mean_size": 74.7}, "CCSD(T) against ωB97M-V": {"on_each_member's_sign": {"agree": 5, "disagree": 0}, "on_each_pair's_order": {"agree": 2, "disagree": 0, "too_close_to_tell": 8}, "mean_difference": 6.18, "mean_absolute_difference_as_percent_of_the_mean_size": 16.8, "mean_absolute_difference_in_changes_between_members_as_percent_of_their_mean_size": null}}}]}